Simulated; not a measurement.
{"property": "how strain changes a point defect's energies", "host": "silicon", "formula": "Si", "defect": "an interstitial Ni", "symbol": "Ni_i", "method": "Plane-wave PAW DFT, in a supercell of 256 sites with one k-point away from Γ, Gaussian smearing of 0.01 eV and no symmetry, at 0 K and without vibrations, dispersion or spin–orbit coupling. Each charge starts from its own lowest site, structure and spin, which a search of many sites, rebonded shapes and random moves had found in r²SCAN and HSE06, without strain and with an older build. HSE06 relaxed the atoms to 0.005 eV/Å without strain, and to 0.01 at each strain of the series. DD-r²SCAN and r²SCAN each moved the atoms again, without strain. Each method has its own lattice and elastic constants, and its cutoff's middle is 390 eV in HSE06, 570 eV in DD-r²SCAN and 570 eV in r²SCAN. DD-r²SCAN is a dielectric-dependent global hybrid on r²SCAN, whose 8.5% of exact exchange is the inverse of r²SCAN's optical permittivity. G₀W₀ gives only the slope of the host's gap, on r²SCAN's orbitals and lattice and among 6×6×6 k-points, and warned that its gap or screening isn't converged. Each relaxed cell was searched for lower electronic states. A strained one starts from the unstrained structure and magnetic order, so another form may come lower under strain. Dipoles come from the stress less the perfect supercell's, averaged over the defect's own symmetry.", "known_error": "Against measurements, and as a share of their mean size, HSE06 missed the volumes of 12 dopants in Si, Ge, GaAs and diamond by 20% on average, the pressure shifts of 16 levels in Si, Ge, GaAs and InP by 19%, and the traceless dipoles of 6 defects in Si and diamond by 26%, with every clear sign right. Most of those levels' shifts are largely the band's own. No other host was checked, and so no oxide or nitride.", "definitions": "Strain and stress are positive in tension. The conventional cell's a lies along x and its b in the plane of x and y, and tensors are listed as xx, yy, zz, yz, xz and xy. The elastic dipole is minus the formation energy's slope in the strain, with the atoms' chemical potentials fixed. The relaxation volume is that energy's slope in the pressure, where 1 Å³ is 6.24 meV/GPa. It's the crystal's change of volume at a fixed number of sites. An atom's listed neighbours are only its nearest, and may leave out bonds that are over about a tenth longer. Under biaxial strain the crystal is a film on the named plane with a free face, and under uniaxial stress a bar along the named direction with free sides, both by linear elasticity. Slopes are for the printed orientation under each equivalent plane or direction. The series takes at each sign the one that lowers the energy most, as if the defect could turn.", "notes": [], "host_crystal": {"space_group": "Fd-3m", "a_b_c_Å": {"HSE06": [5.439, 5.439, 5.439], "DD-r²SCAN": [5.438, 5.438, 5.438], "r²SCAN": [5.444, 5.444, 5.444]}, "volume_per_atom_Å3": {"HSE06": 20.11, "DD-r²SCAN": 20.1, "r²SCAN": 20.17}, "bulk_modulus_GPa": {"HSE06": 98, "DD-r²SCAN": 99, "r²SCAN": 97}, "elastic_constants_in_HSE06_GPa": {"C11": 169, "C12": 63, "C44": 81}, "band_gap_eV": {"HSE06": 1.14, "DD-r²SCAN": 1.13, "r²SCAN": 0.77}, "gap_under_pressure_meV_per_GPa": {"HSE06": -17.8, "DD-r²SCAN": -17.0, "r²SCAN": -17.7, "G₀W₀": -15.4}}, "states": [{"charge": 0, "net_spin_μB": 0, "structure_in_HSE06": {"point_group_within_0.04_Å": "3m", "in_words": "One Ni lies between the sites, with 6 Si at 2.29 to 2.34 Å.", "nearest_atoms_Å": ["Ni 0.00 0.00 0.00", "Si -0.82 -1.98 0.82", "Si -0.82 0.82 -1.98", "Si 1.98 0.82 0.82", "Si 0.56 -0.56 2.20", "Si 0.56 2.20 -0.56", "Si -2.20 -0.56 -0.56"]}, "Bader_charges_and_volumes_in_HSE06": "Ni -0.32 e and 13.8 Å³", "elastic_dipole_eV": {"HSE06": [2.9, 2.9, 2.9, 0.6, -0.6, -0.6], "DD-r²SCAN": [2.7, 2.7, 2.7, 0.8, -0.8, -0.8], "r²SCAN": [2.6, 2.6, 2.6, 0.7, -0.7, -0.7]}, "relaxation_volume_Å3": {"HSE06": 4.7, "DD-r²SCAN": 4.4, "r²SCAN": 4.3}, "slopes_of_the_formation_energy": {"meV_per_%_of_biaxial_strain": {"(0 0 1), (0 1 0), (1 0 0)": {"HSE06": -36, "DD-r²SCAN": -35, "r²SCAN": -33}}, "meV_per_%_of_strain_under_uniaxial_stress": {"[1 1 0], [1 0 1], [0 1 -1]": {"HSE06": -11, "DD-r²SCAN": -8, "r²SCAN": -8}, "[1 -1 0], [1 0 -1], [0 1 1]": {"HSE06": -23, "DD-r²SCAN": -24, "r²SCAN": -23}}}}], "agreement_of_the_methods": "Each of the defect's volumes and slopes has 3 methods. Of the 4 that aren't close to zero, they agree on every sign, and their range is a median 8% of the largest size.", "series_in_HSE06": {"hydrostatic_pressure": {"volume_change_%": [-1.5, 0.0, 1.5], "pressure_GPa": [1.52, 0.0, -1.42], "band_gap_eV": [1.109, 1.136, 1.162], "charge_0": {"change_in_formation_energy_meV": [43, 0, -43], "mean_distance_from_Ni_to_its_6_nearest_Si_Å": [2.316, 2.317, 2.319]}}, "biaxial_strain_on_(0 0 1)_unless_another_is_named": {"strain_%": [-2.0, -1.0, 0.0, 1.0, 2.0], "stress_GPa": [-3.92, -1.9, 0.0, 1.8, 3.49], "volume_change_per_unit_strain": 1.26, "band_gap_eV": [0.89, 1.015, 1.136, 0.965, 0.799], "charge_0": {"change_in_formation_energy_meV": [69, 36, 0, -36, -72], "mean_distance_from_Ni_to_its_6_nearest_Si_Å": [2.319, 2.317, 2.317, 2.319, 2.325]}}, "uniaxial_stress_along_[1 1 0]_unless_another_is_named": {"strain_%": [-1.0, 0.0, 1.0], "stress_GPa": [-1.76, 0.0, 1.7], "volume_change_per_unit_strain": 0.59, "band_gap_eV": [1.027, 1.136, 1.048], "charge_0": {"direction": ["[1 1 0]", null, "[1 -1 0]"], "change_in_formation_energy_meV": [12, 0, -24], "mean_distance_from_Ni_to_its_6_nearest_Si_Å": [2.313, 2.317, 2.315]}}}, "run_times": ["HSE06 relaxation and search for lower states of the perfect supercell, in the DFT code (256 atoms): 30 s on one H200.", "HSE06 relaxation and search for lower states, in the DFT code (257 atoms): 51 s on one H200.", "HSE06 relaxations and searches for lower states under strain of the perfect supercell, in the DFT code, 2 runs (256 atoms): 59 to 105 s each on one H100.", "HSE06 relaxations and searches for lower states under strain of the perfect supercell, in the DFT code, 2 runs (256 atoms): 61 to 65 s each on one H200.", "HSE06 relaxations and searches for lower states under strain, in the DFT code (257 atoms): 323 s on one H200.", "DD-r²SCAN relaxation and search for lower states of the perfect supercell, in the DFT code (256 atoms): 62 s on one H200.", "DD-r²SCAN relaxation and search for lower states, in the DFT code (257 atoms): 75 s on one H200.", "r²SCAN relaxation and search for lower states of the perfect supercell, in the DFT code (256 atoms): 229 s on 16 vCPUs (AMD EPYC).", "r²SCAN relaxation and search for lower states, in the DFT code (257 atoms): 437 s on 16 vCPUs (AMD EPYC)."]}